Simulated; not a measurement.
{"material": "Pnma SrGd₂O₄(001) on Fdd2 Ag₂O₃(010)", "family": "junctions of semiconductors and insulators", "design": {"substrate": "Ag2O3", "film": "SrGd2O4", "fit": 1}, "method": "One abrupt interface between two stoichiometric slabs in vacuum, at 0 K, with the film strained to the substrate. Indices are on the axes of each space group's standard setting. Each crystal was relaxed beforehand in r²SCAN+rVV10 in VASP. The learned potential PET-MAD ranked its faces and endings, and with D3 chose the arrangement, and but for magnetic metals and some other magnets set the film's thinning and inner displacements and each slab's far face, which DFT holds as they are. r²SCAN+rVV10 in our DFT code (PAW, 480 eV, dipole correction) relaxed up to 6 Å on each side of the interface, and the same atoms of each slab alone, for up to three pairs of endings. The values are those of the pair with the highest work of separation less the cost of its two cuts, which is the potential's less what the bare slabs gain in DFT. Band edges are those of the unstrained bulk crystals in HSE06, plus any spin–orbit shift from r²SCAN in VASP, lined up by the atoms' potentials in each slab's middle, and followed to the interface along any field there.", "check_against_measurements": {"summary": "The valence offsets were compared with published measurements on 103 pairs, whatever face was measured, and the conduction offsets on 40, many of them derived from measured gaps. They were 0.91 and 0.93 eV off (root mean square). Half of the valence offsets were within 0.38 eV, but 19 missed by over 1 eV, and the worst by 3.9 eV. Sorted afterwards, those with a face that is said to be made neutral by a partly filled plane, or with a warning of a field, did no better than predicting no change, and those with a gap of over 6 eV were about 1.2 eV off. The work and the dipole are unchecked. About a fifth of the library was added after this comparison: most of its magnets, ordered alloys and semimetals, every crystal of over 24 atoms, and those with Pr, Nd or a noble gas.", "properties": {"valence offset": {"bar": "missed, with a mean error in a change of 0.92 eV, against a bar of 0.35 and 1.76 for predicting no change", "least_change_taken_as_resolved": "0.95 eV"}, "conduction offset": {"bar": "missed, with a mean error in a change of 0.70 eV, against a bar of 0.35 and 1.42 for predicting no change", "least_change_taken_as_resolved": "0.95 eV"}}}, "known_limit": "Where our DFT code holds a lanthanide's 4f shell in the core, it uses pslibrary's PAW files with an added f projector. That projector was set by agreement with VASP, so a repeat in VASP isn't wholly independent. Our DFT code often warns that a k-mesh, which is shifted off Γ, lacks the crystal's symmetry. For 107 bulk crystals with that warning, the HSE06 gaps were within 0.1 eV of VASP's. Its effect on the slabs is untested.", "warnings": ["The 4f electrons of Gd are held in the core, as for a trivalent atom, by pslibrary's PAW files with an added f projector that was set by agreement with VASP.", "Only those faces of SrGd₂O₄ that have small cells were tried, so it may have one of lower energy.", "Nothing tests whether the two crystals would react, or whether this interface could be grown. Other faces, endings or oxygen contents can give very different values."], "caution": "Some of these results are doubtful; see the notes after them.", "substrate": {"formula": "Ag2O3", "space_group": "Fdd2", "lattice_lengths_A": [10.478, 12.9, 3.621], "face": "(010)", "cells_in_the_ending": 1, "outer_planes_before_relaxing": "O, Ag at 0.5 Å, O at 1.1 Å, Ag at 1.7 Å", "hse06_gap_eV": 1.7, "r2scan_rvv10_gap_without_spin_orbit_coupling_eV": 0.71, "spin_orbit_coupling_included": true, "bare_ionisation_energy_eV": 7.63, "bare_electron_affinity_eV": 5.93}, "film": {"formula": "SrGd2O4", "space_group": "Pnma", "lattice_lengths_A": [10.054, 3.45, 11.98], "face": "(001)", "cells_in_the_ending": 1, "outer_planes_before_relaxing": "O, O at 0.4 Å, Sr at 0.8 Å, Gd₂ at 1.3 Å", "note": "The lattice lengths are the unstrained crystal's, and the bare levels the strained film's.", "hse06_gap_eV": 5.09, "r2scan_rvv10_gap_without_spin_orbit_coupling_eV": 4.07, "spin_orbit_coupling_included": true, "bare_ionisation_energy_eV": 5.75, "bare_electron_affinity_eV": 0.66}, "fit": "1 cell of SrGd₂O₄(001) on 2 of Ag₂O₃(010), with [010] along [001], in 37.9 Å² and 126 atoms; the film is strained by +4.9% and +4.2% in the plane and −2.2% along its normal", "values": {"valence_offset_eV": -0.03, "conduction_offset_eV": 3.36, "work_of_separation_J_per_m2": 2.25, "shortest_distance_across_A": 1.97, "interface_dipole_eV": -1.91, "alignment": "between types I and II, as the two valence edges are nearly level"}, "standard_errors": {}, "definitions": {"valence_offset_eV": "The film's valence edge less the substrate's.", "conduction_offset_eV": "The film's conduction edge less the substrate's.", "work_of_separation_J_per_m2": "The energy to part the interface into two relaxed slabs, with the film still strained.", "shortest_distance_across_A": "The shortest distance between an atom of the substrate and one of the film.", "interface_dipole_eV": "How far joining raises the film's levels against the substrate's, from where a common vacuum level puts them."}, "search": ["the learned potential PET-MAD, with D3's dispersion, relaxed 32 placings, and has a work of separation of 2.49 J/m² for this one", "Ag₂O₃ ends, before relaxing and in one cell of its face, in O, Ag at 0.5 Å, O at 1.1 Å, Ag at 1.7 Å", "SrGd₂O₄ ends, before relaxing and in one cell of its face, in O, O at 0.4 Å, Sr at 0.8 Å, Gd₂ at 1.3 Å", "the potential has no spin, and was given Y in place of Gd"], "other_endings": [], "bonding": "shortest distance across 1.97 Å (O–Ag, the film's atom first); contacts within 1.17 times their covalent radii and 0.7 Å of both atoms' shortest: O–Ag 5.3 per nm² at 1.97–2.11 Å, Gd–O 5.3 per nm² at 2.26–2.65 Å, Sr–O 5.3 per nm² at 2.47–2.59 Å", "structure": {"cell_A": [[3.621, 0.0, 0.0], [0.0, 10.478, 0.0], [0.0, 0.0, 57.6]], "symbols": "O Ag O Ag O O Ag O Ag O O Ag O Ag O O Ag O Ag O O Ag O Ag O O Ag O Ag O O Ag O Ag O O Ag O Ag O O Ag O Ag O O Ag O Ag O O Ag O Ag O O Ag O Ag O O Ag O Ag O O Ag O Ag O O O Sr Gd Gd O O O O Gd Gd Sr O O O O Sr Gd Gd O O O O Gd Gd Sr O O O O Sr Gd Gd O O O O Gd Gd Sr O O O O Sr Gd Gd O O O O Gd Gd Sr O O", "substrate_atoms": 70, "positions_from_the_learned_potential_A": [[2.61, 2.63, 6.61], [1.23, 3.94, 7.08], [1.6, 0.02, 7.35], [2.8, 1.44, 8.17], [0.57, 2.78, 8.76], [3.2, 0.18, 9.76], [3.62, 3.99, 10.25], [2.36, 2.62, 10.88], [3.6, 1.22, 11.46], [3.21, 5.06, 11.92], [0.49, 2.44, 13.02], [2.72, 3.86, 13.48], [3.28, 0.0, 14.08], [0.91, 1.38, 14.68], [2.3, 2.8, 15.14], [1.4, 0.18, 16.24], [1.81, 4.0, 16.7], [0.56, 2.62, 17.31], [1.81, 1.24, 17.91], [1.4, 5.06, 18.37], [2.3, 2.44, 19.47], [0.91, 3.86, 19.93], [1.47, 0.0, 20.53], [2.72, 1.38, 21.13], [0.49, 2.8, 21.59], [3.21, 0.18, 22.69], [3.61, 4.0, 23.13], [2.35, 2.62, 23.78], [3.59, 1.21, 24.39], [3.24, 5.08, 24.78], [0.45, 2.4, 25.96], [2.68, 3.9, 26.32], [3.29, 0.01, 27.32], [0.86, 1.54, 27.74], [2.18, 2.96, 28.0], [0.8, 7.87, 6.61], [3.04, 9.18, 7.08], [3.41, 5.26, 7.35], [0.99, 6.67, 8.17], [2.38, 8.02, 8.76], [1.39, 5.41, 9.76], [1.81, 9.23, 10.25], [0.55, 7.86, 10.88], [1.79, 6.46, 11.46], [1.4, 10.3, 11.92], [2.3, 7.68, 13.02], [0.91, 9.09, 13.48], [1.47, 5.24, 14.08], [2.72, 6.62, 14.68], [0.49, 8.04, 15.14], [3.21, 5.42, 16.24], [0.0, 9.24, 16.7], [2.37, 7.86, 17.31], [0.0, 6.47, 17.91], [3.21, 10.3, 18.37], [0.49, 7.68, 19.47], [2.72, 9.09, 19.93], [3.28, 5.24, 20.53], [0.91, 6.62, 21.13], [2.3, 8.04, 21.59], [1.4, 5.42, 22.69], [1.79, 9.25, 23.17], [0.53, 7.85, 23.74], [1.81, 6.5, 24.35], [1.36, 10.27, 24.9], [2.35, 7.8, 25.86], [0.92, 9.12, 26.52], [1.48, 5.39, 26.8], [2.79, 6.67, 27.46], [0.52, 8.02, 28.25], [2.88, 2.29, 50.99], [1.07, 9.56, 50.15], [2.87, 4.56, 50.25], [1.06, 1.42, 50.1], [2.88, 8.31, 49.93], [1.07, 6.58, 49.83], [1.07, 3.49, 48.9], [2.88, 0.88, 48.4], [2.88, 8.02, 47.85], [1.06, 6.5, 47.48], [2.88, 2.85, 47.4], [1.07, 10.02, 47.17], [2.88, 5.15, 46.75], [1.07, 2.28, 46.28], [1.07, 7.51, 45.5], [2.88, 10.33, 45.04], [1.07, 4.7, 44.71], [2.88, 8.08, 44.29], [1.07, 1.29, 44.29], [2.88, 2.76, 43.9], [2.88, 6.04, 43.25], [1.07, 8.54, 42.67], [1.07, 1.34, 42.03], [2.88, 2.81, 41.64], [1.07, 6.49, 41.63], [2.88, 9.88, 41.22], [1.07, 4.25, 40.88], [2.88, 7.06, 40.42], [2.88, 1.82, 39.64], [1.07, 9.49, 39.19], [2.88, 4.64, 38.85], [1.07, 1.26, 38.43], [2.88, 8.05, 38.43], [1.07, 6.58, 38.04], [1.07, 3.29, 37.39], [2.88, 0.8, 36.82], [2.88, 8.0, 36.17], [1.07, 6.53, 35.78], [2.88, 2.84, 35.78], [1.07, 9.94, 35.36], [2.88, 5.09, 35.02], [1.07, 2.28, 34.57], [1.07, 7.71, 33.96], [2.88, 10.38, 33.4], [1.08, 4.7, 33.02], [2.89, 8.18, 32.73], [1.05, 1.29, 32.56], [2.86, 2.55, 32.18], [2.89, 6.19, 31.83], [1.08, 8.62, 31.13], [0.97, 1.21, 29.87], [2.88, 3.32, 30.06], [1.06, 6.43, 30.22], [2.84, 9.79, 29.6], [1.08, 4.26, 30.69], [2.91, 5.68, 29.16]], "relaxed_positions_A": [[2.61, 2.63, 6.61], [1.23, 3.94, 7.08], [1.6, 0.02, 7.35], [2.8, 1.44, 8.17], [0.57, 2.78, 8.76], [3.2, 0.18, 9.76], [3.62, 3.99, 10.25], [2.36, 2.62, 10.88], [3.6, 1.22, 11.46], [3.21, 5.06, 11.92], [0.49, 2.44, 13.02], [2.72, 3.86, 13.48], [3.28, 0.0, 14.08], [0.91, 1.38, 14.68], [2.3, 2.8, 15.14], [1.4, 0.18, 16.24], [1.81, 4.0, 16.7], [0.56, 2.62, 17.31], [1.81, 1.24, 17.91], [1.4, 5.06, 18.37], [2.3, 2.44, 19.47], [0.91, 3.86, 19.93], [1.47, 0.0, 20.53], [2.72, 1.38, 21.13], [0.49, 2.8, 21.59], [3.21, 0.18, 22.69], [3.63, 4.0, 23.14], [2.38, 2.62, 23.75], [3.61, 1.22, 24.36], [3.22, 5.08, 24.77], [0.46, 2.4, 25.91], [2.69, 3.88, 26.3], [3.27, -0.01, 27.28], [0.87, 1.52, 27.69], [2.2, 2.93, 27.97], [0.8, 7.87, 6.61], [3.04, 9.18, 7.08], [3.41, 5.26, 7.35], [0.99, 6.67, 8.17], [2.38, 8.02, 8.76], [1.39, 5.41, 9.76], [1.81, 9.23, 10.25], [0.55, 7.86, 10.88], [1.79, 6.46, 11.46], [1.4, 10.3, 11.92], [2.3, 7.68, 13.02], [0.91, 9.09, 13.48], [1.47, 5.24, 14.08], [2.72, 6.62, 14.68], [0.49, 8.04, 15.14], [3.21, 5.42, 16.24], [0.0, 9.24, 16.7], [2.37, 7.86, 17.31], [0.0, 6.47, 17.91], [3.21, 10.3, 18.37], [0.49, 7.68, 19.47], [2.72, 9.09, 19.93], [3.28, 5.24, 20.53], [0.91, 6.62, 21.13], [2.3, 8.04, 21.59], [1.4, 5.42, 22.69], [1.8, 9.25, 23.17], [0.55, 7.86, 23.73], [1.81, 6.51, 24.33], [1.35, 10.28, 24.88], [2.33, 7.79, 25.85], [0.92, 9.11, 26.51], [1.48, 5.35, 26.81], [2.8, 6.65, 27.45], [0.52, 8.03, 28.21], [2.93, 2.24, 51.09], [1.12, 9.52, 50.25], [2.93, 4.51, 50.34], [1.12, 1.37, 50.19], [2.93, 8.27, 50.02], [1.12, 6.54, 49.93], [1.12, 3.45, 49.0], [2.94, 0.84, 48.5], [2.93, 7.98, 47.94], [1.12, 6.45, 47.57], [2.94, 2.8, 47.5], [1.13, 9.98, 47.26], [2.93, 5.11, 46.85], [1.13, 2.23, 46.37], [1.13, 7.47, 45.59], [2.94, 10.28, 45.14], [1.13, 4.65, 44.8], [2.94, 8.04, 44.38], [1.13, 1.24, 44.38], [2.94, 2.72, 43.99], [2.94, 6.0, 43.34], [1.12, 8.49, 42.77], [1.13, 1.29, 42.12], [2.94, 2.77, 41.73], [1.12, 6.45, 41.73], [2.94, 9.84, 41.31], [1.13, 4.2, 40.98], [2.94, 7.01, 40.51], [2.94, 1.78, 39.74], [1.13, 9.44, 39.28], [2.93, 4.59, 38.94], [1.12, 1.21, 38.53], [2.94, 8.01, 38.52], [1.12, 6.53, 38.13], [1.12, 3.25, 37.49], [2.94, 0.76, 36.91], [2.94, 7.96, 36.26], [1.12, 6.48, 35.87], [2.94, 2.8, 35.87], [1.13, 9.89, 35.45], [2.93, 5.04, 35.12], [1.13, 2.23, 34.66], [1.13, 7.69, 34.0], [2.93, 10.38, 33.48], [1.15, 4.66, 33.09], [2.94, 8.17, 32.79], [1.11, 1.25, 32.68], [2.93, 2.54, 32.2], [2.96, 6.18, 31.82], [1.13, 8.65, 31.14], [1.01, 1.18, 29.76], [2.97, 3.3, 30.06], [1.13, 6.44, 30.25], [2.89, 9.8, 29.63], [1.16, 4.25, 30.73], [2.97, 5.64, 29.13]], "largest_force_eV_per_A": 0.051}, "notes_on_the_results": {"warnings": ["In the slab of SrGd₂O₄, the elements' potentials have shifted from the bulk's by amounts that differ by 0.59 eV, and their mean places its edges.", "The joined cell has rearranged, moving an atom of O in SrGd₂O₄ by 1.5 Å, and another search could end elsewhere."]}, "run_times": ["structure search with the learned potential PET-MAD and D3 (126 atoms): 231 s on 16 vCPUs (AMD EPYC).", "r²SCAN+rVV10 potentials and edges of a bulk crystal in our DFT code (10 atoms): 10 s on 16 vCPUs (Intel Xeon).", "HSE06 band edges of a bulk crystal in our DFT code (10 atoms): 29 s on 16 vCPUs (Intel Xeon).", "r²SCAN+rVV10 potentials and edges of a bulk crystal in our DFT code (28 atoms): 7 s on 16 vCPUs (AMD EPYC).", "HSE06 band edges of a bulk crystal in our DFT code (28 atoms): 85 s on 60 vCPUs (AMD EPYC).", "r²SCAN+rVV10 relaxation of a slab in our DFT code, 2 runs (56 to 126 atoms): 134 to 3,429 s each on 16 vCPUs (AMD EPYC).", "r²SCAN+rVV10 single point of a slab in our DFT code, 2 runs (56 to 126 atoms): 82 to 1,396 s each on 16 vCPUs (AMD EPYC, Intel Xeon).", "r²SCAN+rVV10 relaxation of a slab in our DFT code (70 atoms): 151 s on 16 vCPUs (Intel Xeon).", "r²SCAN+rVV10 single point of a slab in our DFT code (70 atoms): 29 s on 16 vCPUs (AMD EPYC)."]}